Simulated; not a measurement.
{"series": "Re clusters on bare TiC(100)", "what_changes": "the number of atoms", "about": "These values are gathered from the members' own records, and the series may have further members that aren't given here. A pair of members is compared in the methods that have both. The methods disagree on it if two put it in opposite orders, each by more than any stated margin, and it's otherwise too close to tell if one is within that margin. Signs are counted likewise. A percentage is null where the mean size is within the margin. Agreement between methods doesn't show that they're right.", "quantities": [{"quantity": "binding of the last atom, against a lone adatom, in eV", "methods_and_checks": ["Slab DFT in our DFT code, on the lowest flat and heaped clusters that a search with learned potentials and DFT found. Each semilocal method relaxed those, and any hybrid's or VASP's values are single points. A positive binding is a gain. One that breaks or much stretches a bond of the slab counts as reacted, and is used only where no other was found, or where most clusters react. A cluster is heaped if an atom sits on top of others, or stands over 1.2 Å above one and clearly further from the slab, so an upright one counts. Any other is called flat, and can be tilted, puckered or even three-dimensional. Either may be a saddle. This method missed our own marks against measurements. In r²SCAN+rVV10, dimers' binding on metals had a median error of 47% (0.09 eV; always guessing the measured median gives 34%), too strong in 6 of 14, with the right sign in 10 of 11 changes over 0.1 eV. Lone atoms' binding, nearly all on metals, had a median error of 26% (0.53 eV; always guessing the measured median gives 15%), too strong in 21 of 26, with the right sign in 48 of 62 changes over 0.1 eV. Whether the flat cluster of six is the lower gave the observed wetting in 50 of 59 pairs, and wrongly said 'wets' in 9 and 'does not wet' in 0, while guessing that metals alone are wetted gets 50. No nitride, silica or passivated face was among these. The search can miss a form's lowest cluster, and the slab, its mesh or a sheet's cell can be too small. A search of twice the effort from another seed, on 25 random pairs whose surface mostly stays intact, ended over 0.1 eV lower for 8 of 129 structures and as much higher for 1 (by at most 1.2 eV, or 11% of that one's binding against free atoms). It found 6 forms that the first hadn't, and missed 3. With a denser mesh (and a metal one layer thicker) or a wider sheet, the binding per atom of 12 clusters of four against free atoms moved by at most 0.09 eV (2%). Heaped less flat moved by at most 0.11 eV (10% of its mean size), but for one case whose new search missed the lowest heap, by 2.0 eV."], "members": [{"member": "2 atoms", "r²SCAN+rVV10": 0.63, "RPBE": 0.78, "PBEsol": 0.69}, {"member": "3 atoms", "r²SCAN+rVV10": 1.61, "RPBE": 1.41, "PBEsol": 1.63}, {"member": "4 atoms", "r²SCAN+rVV10": 3.59, "RPBE": 3.34, "PBEsol": 3.59}, {"member": "5 atoms", "r²SCAN+rVV10": 0.99, "RPBE": 0.97, "PBEsol": 1.0}, {"member": "6 atoms", "r²SCAN+rVV10": 2.6, "RPBE": 2.45, "PBEsol": 2.71}], "agreement": {"margin": 0.05, "all methods": {"on_each_member's_sign": {"agree": 5, "disagree": 0}, "on_each_pair's_order": {"agree": 10, "disagree": 0}}, "RPBE against r²SCAN+rVV10": {"on_each_member's_sign": {"agree": 5, "disagree": 0}, "on_each_pair's_order": {"agree": 10, "disagree": 0}, "mean_difference": -0.094, "mean_absolute_difference_as_percent_of_the_mean_size": 8.2, "mean_absolute_difference_in_changes_between_members_as_percent_of_their_mean_size": 13.0}, "PBEsol against r²SCAN+rVV10": {"on_each_member's_sign": {"agree": 5, "disagree": 0}, "on_each_pair's_order": {"agree": 10, "disagree": 0}, "mean_difference": 0.04, "mean_absolute_difference_as_percent_of_the_mean_size": 2.1, "mean_absolute_difference_in_changes_between_members_as_percent_of_their_mean_size": 3.6}}}, {"quantity": "energy per atom over the bulk metal, in eV", "methods_and_checks": ["Slab DFT in our DFT code, on the lowest flat and heaped clusters that a search with learned potentials and DFT found. Each semilocal method relaxed those, and any hybrid's or VASP's values are single points. A positive binding is a gain. One that breaks or much stretches a bond of the slab counts as reacted, and is used only where no other was found, or where most clusters react. A cluster is heaped if an atom sits on top of others, or stands over 1.2 Å above one and clearly further from the slab, so an upright one counts. Any other is called flat, and can be tilted, puckered or even three-dimensional. Either may be a saddle. This method missed our own marks against measurements. In r²SCAN+rVV10, dimers' binding on metals had a median error of 47% (0.09 eV; always guessing the measured median gives 34%), too strong in 6 of 14, with the right sign in 10 of 11 changes over 0.1 eV. Lone atoms' binding, nearly all on metals, had a median error of 26% (0.53 eV; always guessing the measured median gives 15%), too strong in 21 of 26, with the right sign in 48 of 62 changes over 0.1 eV. Whether the flat cluster of six is the lower gave the observed wetting in 50 of 59 pairs, and wrongly said 'wets' in 9 and 'does not wet' in 0, while guessing that metals alone are wetted gets 50. No nitride, silica or passivated face was among these. The search can miss a form's lowest cluster, and the slab, its mesh or a sheet's cell can be too small. A search of twice the effort from another seed, on 25 random pairs whose surface mostly stays intact, ended over 0.1 eV lower for 8 of 129 structures and as much higher for 1 (by at most 1.2 eV, or 11% of that one's binding against free atoms). It found 6 forms that the first hadn't, and missed 3. With a denser mesh (and a metal one layer thicker) or a wider sheet, the binding per atom of 12 clusters of four against free atoms moved by at most 0.09 eV (2%). Heaped less flat moved by at most 0.11 eV (10% of its mean size), but for one case whose new search missed the lowest heap, by 2.0 eV."], "members": [{"member": "2 atoms", "r²SCAN+rVV10": 3.01, "RPBE": 2.67, "PBEsol": 2.93}, {"member": "3 atoms", "r²SCAN+rVV10": 2.58, "RPBE": 2.33, "PBEsol": 2.5}, {"member": "4 atoms", "r²SCAN+rVV10": 1.87, "RPBE": 1.68, "PBEsol": 1.8}, {"member": "5 atoms", "r²SCAN+rVV10": 1.96, "RPBE": 1.76, "PBEsol": 1.89}, {"member": "6 atoms", "r²SCAN+rVV10": 1.76, "RPBE": 1.57, "PBEsol": 1.67}], "agreement": {"margin": 0.04, "all methods": {"on_each_member's_sign": {"agree": 5, "disagree": 0}, "on_each_pair's_order": {"agree": 10, "disagree": 0}}, "RPBE against r²SCAN+rVV10": {"on_each_member's_sign": {"agree": 5, "disagree": 0}, "on_each_pair's_order": {"agree": 10, "disagree": 0}, "mean_difference": -0.234, "mean_absolute_difference_as_percent_of_the_mean_size": 10.5, "mean_absolute_difference_in_changes_between_members_as_percent_of_their_mean_size": 11.2}, "PBEsol against r²SCAN+rVV10": {"on_each_member's_sign": {"agree": 5, "disagree": 0}, "on_each_pair's_order": {"agree": 10, "disagree": 0}, "mean_difference": -0.078, "mean_absolute_difference_as_percent_of_the_mean_size": 3.5, "mean_absolute_difference_in_changes_between_members_as_percent_of_their_mean_size": 1.6}}}, {"quantity": "heaped less flat, for the whole cluster (positive if flat is lower), in eV", "methods_and_checks": ["Slab DFT in our DFT code, on the lowest flat and heaped clusters that a search with learned potentials and DFT found. Each semilocal method relaxed those, and any hybrid's or VASP's values are single points. A positive binding is a gain. One that breaks or much stretches a bond of the slab counts as reacted, and is used only where no other was found, or where most clusters react. A cluster is heaped if an atom sits on top of others, or stands over 1.2 Å above one and clearly further from the slab, so an upright one counts. Any other is called flat, and can be tilted, puckered or even three-dimensional. Either may be a saddle. This method missed our own marks against measurements. In r²SCAN+rVV10, dimers' binding on metals had a median error of 47% (0.09 eV; always guessing the measured median gives 34%), too strong in 6 of 14, with the right sign in 10 of 11 changes over 0.1 eV. Lone atoms' binding, nearly all on metals, had a median error of 26% (0.53 eV; always guessing the measured median gives 15%), too strong in 21 of 26, with the right sign in 48 of 62 changes over 0.1 eV. Whether the flat cluster of six is the lower gave the observed wetting in 50 of 59 pairs, and wrongly said 'wets' in 9 and 'does not wet' in 0, while guessing that metals alone are wetted gets 50. No nitride, silica or passivated face was among these. The search can miss a form's lowest cluster, and the slab, its mesh or a sheet's cell can be too small. A search of twice the effort from another seed, on 25 random pairs whose surface mostly stays intact, ended over 0.1 eV lower for 8 of 129 structures and as much higher for 1 (by at most 1.2 eV, or 11% of that one's binding against free atoms). It found 6 forms that the first hadn't, and missed 3. With a denser mesh (and a metal one layer thicker) or a wider sheet, the binding per atom of 12 clusters of four against free atoms moved by at most 0.09 eV (2%). Heaped less flat moved by at most 0.11 eV (10% of its mean size), but for one case whose new search missed the lowest heap, by 2.0 eV."], "members": [{"member": "3 atoms", "r²SCAN+rVV10": 2.46, "RPBE": 1.97, "PBEsol": 2.39}, {"member": "4 atoms", "r²SCAN+rVV10": 3.11, "PBEsol": 3.07}, {"member": "5 atoms", "r²SCAN+rVV10": -0.03, "RPBE": -0.07, "PBEsol": 0.04}, {"member": "6 atoms", "r²SCAN+rVV10": 1.45, "RPBE": 1.28, "PBEsol": 1.49}], "agreement": {"margin": 0.05, "all methods": {"on_each_member's_sign": {"agree": 3, "disagree": 0, "too_close_to_tell": 1}, "on_each_pair's_order": {"agree": 6, "disagree": 0}}, "PBEsol against r²SCAN+rVV10": {"on_each_member's_sign": {"agree": 3, "disagree": 0, "too_close_to_tell": 1}, "on_each_pair's_order": {"agree": 6, "disagree": 0}, "mean_difference": 0.0, "mean_absolute_difference_as_percent_of_the_mean_size": 3.1, "mean_absolute_difference_in_changes_between_members_as_percent_of_their_mean_size": 4.8}, "RPBE against r²SCAN+rVV10": {"on_each_member's_sign": {"agree": 2, "disagree": 0, "too_close_to_tell": 1}, "on_each_pair's_order": {"agree": 3, "disagree": 0}, "mean_difference": -0.233, "mean_absolute_difference_as_percent_of_the_mean_size": 17.8, "mean_absolute_difference_in_changes_between_members_as_percent_of_their_mean_size": 18.1}}}]}